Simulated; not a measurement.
{"material": "Pna2₁ CdP₂(100) on Pnma NdGaO₃(100)", "family": "junctions of semiconductors and insulators", "design": {"substrate": "NdGaO3", "film": "CdP2", "fit": 1}, "method": "One abrupt interface between two stoichiometric slabs in vacuum, at 0 K, with the film strained to the substrate. Indices are on the axes of each space group's standard setting. Each crystal was relaxed beforehand in r²SCAN+rVV10 in VASP. The learned potential PET-MAD ranked its faces and endings, and with D3 chose the arrangement, and but for magnetic metals and some other magnets set the film's thinning and inner displacements and each slab's far face, which DFT holds as they are. r²SCAN+rVV10 in our DFT code (PAW, 480 eV, dipole correction) relaxed up to 6 Å on each side of the interface, and the same atoms of each slab alone, for up to three pairs of endings. The values are those of the pair with the highest work of separation less the cost of its two cuts, which is the potential's less what the bare slabs gain in DFT. Band edges are those of the unstrained bulk crystals in HSE06, plus any spin–orbit shift from r²SCAN in VASP, lined up by the atoms' potentials in each slab's middle, and followed to the interface along any field there.", "check_against_measurements": {"summary": "The valence offsets were compared with published measurements on 103 pairs, whatever face was measured, and the conduction offsets on 40, many of them derived from measured gaps. They were 0.91 and 0.93 eV off (root mean square). Half of the valence offsets were within 0.38 eV, but 19 missed by over 1 eV, and the worst by 3.9 eV. Sorted afterwards, those with a face that is said to be made neutral by a partly filled plane, or with a warning of a field, did no better than predicting no change, and those with a gap of over 6 eV were about 1.2 eV off. The work and the dipole are unchecked. About a fifth of the library was added after this comparison: most of its magnets, ordered alloys and semimetals, every crystal of over 24 atoms, and those with Pr, Nd or a noble gas.", "properties": {"valence offset": {"bar": "missed, with a mean error in a change of 0.92 eV, against a bar of 0.35 and 1.76 for predicting no change", "least_change_taken_as_resolved": "0.95 eV"}, "conduction offset": {"bar": "missed, with a mean error in a change of 0.70 eV, against a bar of 0.35 and 1.42 for predicting no change", "least_change_taken_as_resolved": "0.95 eV"}}}, "warnings": ["The 4f electrons of Nd are held in the core, as for a trivalent atom, by pslibrary's PAW files with an added f projector that was set by agreement with VASP.", "In real NdGaO₃, 4f levels can lie inside this gap, which may then be narrower by half an eV or more, and neither code has them.", "Nothing tests how far the two crystals would react in time, or whether this interface could be grown. Other faces, endings or oxygen contents can give very different values."], "substrate": {"formula": "NdGaO3", "space_group": "Pnma", "lattice_lengths_A": [5.503, 7.708, 5.423], "face": "(100)", "cells_in_the_ending": 1, "outer_planes_before_relaxing": "O₂, NdGa₂O at 1.1 Å, NdO at 1.3 Å, O₂ at 2.3 Å", "on_the_relaxed_bare_face": "each element's outermost atom lies at a depth of 0.0 Å for O, 0.7 Å for Nd and 1.0 Å for Ga", "hse06_gap_eV": 5.67, "r2scan_rvv10_gap_without_spin_orbit_coupling_eV": 4.63, "spin_orbit_coupling_included": true, "bare_ionisation_energy_eV": 7.74, "bare_electron_affinity_eV": 2.06}, "film": {"formula": "CdP2", "space_group": "Pna2_1", "lattice_lengths_A": [9.919, 5.402, 5.17], "face": "(100)", "cells_in_the_ending": 1, "outer_planes_before_relaxing": "Cd, P at 0.3 Å, P₂ at 1.5 Å, P at 2.7 Å", "on_the_relaxed_bare_face": "each element's outermost atom lies at a depth of 0.0 Å for P and 0.3 Å for Cd", "note": "The lattice lengths are the unstrained crystal's, and the bare levels the strained film's.", "hse06_gap_eV": 2.12, "r2scan_rvv10_gap_without_spin_orbit_coupling_eV": 1.6, "spin_orbit_coupling_included": true, "bare_ionisation_energy_eV": 5.06, "bare_electron_affinity_eV": 2.95}, "fit": "3 cells of CdP₂(100) on 2 of NdGaO₃(100), with [010] along [001], in 83.6 Å² and 212 atoms; the film is strained by +0.4% and −0.6% in the plane and +0.2% along its normal", "values": {"valence_offset_eV": 2.87, "conduction_offset_eV": -0.68, "work_of_separation_J_per_m2": 1.04, "shortest_distance_across_A": 2.25, "interface_dipole_eV": 0.2, "alignment": "straddling (type I), with the lower conduction edge in CdP₂ and the higher valence edge in CdP₂"}, "standard_errors": {}, "definitions": {"valence_offset_eV": "The film's valence edge less the substrate's.", "conduction_offset_eV": "The film's conduction edge less the substrate's.", "work_of_separation_J_per_m2": "The energy to part the interface into two relaxed slabs, with the film still strained.", "shortest_distance_across_A": "The shortest distance between an atom of the substrate and one of the film.", "interface_dipole_eV": "How far joining raises the film's levels against the substrate's, from where a common vacuum level puts them."}, "search": ["the learned potential PET-MAD, with D3's dispersion, relaxed 48 placings of 2 pairs of endings, and has a work of separation of 1.08 J/m² for this one", "NdGaO₃ ends, before relaxing and in one cell of its face, in O₂, NdGa₂O at 1.1 Å, NdO at 1.3 Å, O₂ at 2.3 Å", "CdP₂ ends, before relaxing and in one cell of its face, in Cd, P at 0.3 Å, P₂ at 1.5 Å, P at 2.7 Å", "the potential has no spin, and was given La in place of Nd"], "other_endings": ["in the same DFT with NdGaO₃ ending in O, O at 0.4 Å, NdGa₂O at 1.5 Å, NdO at 1.8 Å (the cut goes through a plane of O₂, and leaves it partly filled, with O), which ranks 0.38 J/m² behind: valence offset +2.92 eV, conduction offset −0.64 eV, dipole −0.10 eV and work of separation 0.73 J/m², with a bare ionisation energy of 8.08 eV for NdGaO₃ and P–O nearest across (its joined cell's furthest atom, of O, moved 1.11 Å; less sure, for the start of a reaction or of mixing)"], "bonding": "shortest distance across 2.25 Å (Cd–O, the film's atom first); contacts within 1.17 times their covalent radii and 0.7 Å of both atoms' shortest: Cd–O 3.6 per nm² at 2.25–2.37 Å, P–Nd 3.6 per nm² at 3.04–3.37 Å", "structure": {"cell_A": [[5.423, 0.0, 0.0], [0.0, 15.417, 0.0], [0.0, 0.0, 51.2]], "symbols": "O O Nd O Ga Ga O Nd O O O O Nd O Ga Ga O Nd O O O O Nd O Ga Ga O Nd O O O O Nd O Ga Ga O Nd O O O O Nd O Ga Ga O Nd O O O O Nd O Ga Ga O Nd O O O O Nd O Ga Ga O Nd O O O O Nd O Ga Ga O Nd O O O O Nd O Ga Ga O Nd O O O O Nd O Ga Ga O Nd O O O O Nd O Ga Ga O Nd O O O O Nd O Ga Ga O Nd O O O O Nd O Ga Ga O Nd O O O O Nd O Ga Ga O Nd O O Cd P P P P Cd Cd P P P P Cd Cd P P P P Cd Cd P P P P Cd Cd P P P P Cd Cd P P P P Cd Cd P P P P Cd Cd P P P P Cd Cd P P P P Cd Cd P P P P Cd Cd P P P P Cd Cd P P P P Cd", "substrate_atoms": 140, "positions_from_the_learned_potential_A": [[3.69, 3.77, 6.57], [3.69, 0.08, 6.57], [2.81, 5.78, 7.36], [0.37, 1.93, 7.4], [5.27, 0.08, 7.62], [5.27, 3.78, 7.62], [5.29, 5.78, 7.53], [2.75, 1.93, 7.67], [1.51, 4.08, 8.69], [1.51, 7.48, 8.69], [4.27, 3.62, 9.25], [4.27, 0.23, 9.25], [0.09, 5.78, 10.09], [2.35, 1.93, 10.27], [2.69, 0.02, 10.34], [2.69, 3.83, 10.34], [3.03, 5.78, 10.33], [5.38, 1.93, 10.57], [1.16, 4.15, 11.54], [1.16, 7.42, 11.54], [3.86, 3.52, 11.97], [3.86, 0.33, 11.97], [2.66, 5.78, 12.89], [0.43, 1.93, 13.03], [0.0, 0.0, 13.13], [0.0, 3.85, 13.13], [4.99, 5.78, 13.22], [2.77, 1.93, 13.37], [1.57, 4.18, 14.29], [1.57, 7.38, 14.29], [4.28, 3.52, 14.72], [4.28, 0.33, 14.72], [0.06, 5.78, 15.64], [2.28, 1.93, 15.79], [2.71, 0.0, 15.88], [2.71, 3.85, 15.88], [3.15, 5.78, 15.97], [5.37, 1.93, 16.12], [1.15, 4.18, 17.04], [1.15, 7.38, 17.04], [3.86, 3.52, 17.47], [3.86, 0.33, 17.47], [2.66, 5.78, 18.39], [0.43, 1.93, 18.54], [0.0, 0.0, 18.63], [0.0, 3.85, 18.63], [4.99, 5.78, 18.73], [2.77, 1.93, 18.88], [1.57, 4.18, 19.79], [1.57, 7.38, 19.79], [4.27, 3.58, 20.28], [4.27, 0.27, 20.26], [0.04, 5.77, 21.18], [2.37, 1.92, 21.36], [2.7, 0.0, 21.42], [2.71, 3.86, 21.44], [3.07, 5.78, 21.6], [5.34, 1.91, 21.68], [1.11, 4.06, 22.5], [1.13, 7.49, 22.49], [3.8, 3.54, 23.22], [3.81, 0.27, 23.16], [2.69, 5.78, 24.13], [0.24, 1.9, 24.24], [0.07, 15.36, 24.14], [0.08, 3.9, 24.07], [5.07, 5.78, 24.12], [2.69, 1.84, 24.72], [1.58, 3.93, 25.24], [1.55, 7.61, 25.27], [3.69, 11.48, 6.57], [3.69, 7.79, 6.57], [2.81, 13.49, 7.36], [0.37, 9.64, 7.4], [5.27, 7.78, 7.62], [5.27, 11.49, 7.62], [5.29, 13.49, 7.53], [2.75, 9.64, 7.67], [1.51, 11.79, 8.69], [1.51, 15.19, 8.69], [4.27, 11.32, 9.25], [4.27, 7.94, 9.25], [0.09, 13.49, 10.09], [2.35, 9.64, 10.27], [2.69, 7.73, 10.34], [2.69, 11.54, 10.34], [3.03, 13.49, 10.33], [5.38, 9.64, 10.57], [1.16, 11.85, 11.54], [1.16, 15.12, 11.54], [3.86, 11.23, 11.97], [3.86, 8.04, 11.97], [2.66, 13.49, 12.89], [0.43, 9.64, 13.03], [0.0, 7.71, 13.13], [0.0, 11.56, 13.13], [4.99, 13.49, 13.22], [2.77, 9.64, 13.37], [1.57, 11.89, 14.29], [1.57, 15.09, 14.29], [4.28, 11.23, 14.72], [4.28, 8.04, 14.72], [0.06, 13.49, 15.64], [2.28, 9.64, 15.79], [2.71, 7.71, 15.88], [2.71, 11.56, 15.88], [3.15, 13.49, 15.97], [5.37, 9.64, 16.12], [1.15, 11.89, 17.04], [1.15, 15.09, 17.04], [3.86, 11.23, 17.47], [3.86, 8.04, 17.47], [2.66, 13.49, 18.39], [0.43, 9.64, 18.54], [0.0, 7.71, 18.63], [0.0, 11.56, 18.63], [4.99, 13.49, 18.73], [2.77, 9.64, 18.88], [1.57, 11.89, 19.79], [1.57, 15.09, 19.79], [4.27, 11.29, 20.25], [4.27, 7.98, 20.27], [0.04, 13.49, 21.15], [2.38, 9.65, 21.37], [2.72, 7.7, 21.44], [2.71, 11.57, 21.41], [3.07, 13.5, 21.52], [5.36, 9.65, 21.65], [1.14, 11.83, 22.53], [1.1, 15.16, 22.53], [3.84, 11.3, 23.15], [3.82, 8.01, 23.21], [2.67, 13.49, 23.99], [0.29, 9.67, 24.13], [0.1, 7.66, 24.06], [0.1, 11.62, 24.12], [5.02, 13.48, 24.34], [2.67, 9.72, 24.61], [1.57, 11.8, 25.3], [1.6, 15.2, 25.25], [3.32, 11.2, 44.33], [1.46, 12.92, 44.63], [0.11, 11.81, 43.34], [2.46, 9.12, 43.16], [0.94, 10.2, 42.07], [4.53, 8.43, 41.73], [1.8, 10.99, 39.84], [3.66, 12.77, 39.5], [5.21, 11.77, 38.38], [2.76, 9.2, 38.25], [4.29, 10.2, 37.12], [0.73, 8.44, 36.79], [3.44, 11.01, 34.86], [1.57, 12.77, 34.54], [0.04, 11.77, 33.41], [2.5, 9.2, 33.29], [0.95, 10.2, 32.16], [4.51, 8.42, 31.82], [1.82, 11.08, 29.92], [3.69, 12.84, 29.53], [5.24, 11.82, 28.44], [2.83, 9.28, 28.35], [4.36, 10.23, 27.18], [0.74, 8.36, 27.21], [3.32, 0.92, 44.33], [1.46, 2.64, 44.63], [0.11, 1.53, 43.34], [2.46, 14.26, 43.16], [0.94, 15.34, 42.07], [4.53, 13.57, 41.73], [1.8, 0.71, 39.84], [3.66, 2.49, 39.5], [5.21, 1.49, 38.38], [2.76, 14.34, 38.25], [4.29, 15.34, 37.12], [0.73, 13.58, 36.79], [3.44, 0.73, 34.86], [1.57, 2.49, 34.54], [0.04, 1.49, 33.41], [2.5, 14.34, 33.29], [0.95, 15.34, 32.16], [4.51, 13.56, 31.82], [1.79, 0.65, 29.87], [3.66, 2.42, 29.63], [5.2, 1.46, 28.44], [2.78, 14.36, 28.21], [4.24, 0.05, 27.06], [0.73, 13.58, 26.79], [3.32, 6.06, 44.33], [1.46, 7.78, 44.63], [0.11, 6.67, 43.34], [2.46, 3.98, 43.16], [0.94, 5.06, 42.07], [4.53, 3.29, 41.73], [1.8, 5.85, 39.84], [3.66, 7.63, 39.5], [5.21, 6.63, 38.38], [2.76, 4.06, 38.25], [4.29, 5.07, 37.12], [0.73, 3.3, 36.79], [3.44, 5.87, 34.86], [1.57, 7.63, 34.54], [0.04, 6.63, 33.41], [2.5, 4.06, 33.29], [0.95, 5.06, 32.16], [4.51, 3.29, 31.82], [1.79, 5.88, 29.96], [3.61, 7.65, 29.62], [5.11, 6.53, 28.56], [2.76, 4.04, 28.46], [4.08, 5.15, 27.17], [0.62, 3.53, 27.22]], "relaxed_positions_A": [[3.69, 3.77, 6.57], [3.69, 0.08, 6.57], [2.81, 5.78, 7.36], [0.37, 1.93, 7.4], [5.27, 0.08, 7.62], [5.27, 3.78, 7.62], [5.29, 5.78, 7.53], [2.75, 1.93, 7.67], [1.51, 4.08, 8.69], [1.51, 7.48, 8.69], [4.27, 3.62, 9.25], [4.27, 0.23, 9.25], [0.09, 5.78, 10.09], [2.35, 1.93, 10.27], [2.69, 0.02, 10.34], [2.69, 3.83, 10.34], [3.03, 5.78, 10.33], [5.38, 1.93, 10.57], [1.16, 4.15, 11.54], [1.16, 7.42, 11.54], [3.86, 3.52, 11.97], [3.86, 0.33, 11.97], [2.66, 5.78, 12.89], [0.43, 1.93, 13.03], [0.0, 0.0, 13.13], [0.0, 3.85, 13.13], [4.99, 5.78, 13.22], [2.77, 1.93, 13.37], [1.57, 4.18, 14.29], [1.57, 7.38, 14.29], [4.28, 3.52, 14.72], [4.28, 0.33, 14.72], [0.06, 5.78, 15.64], [2.28, 1.93, 15.79], [2.71, 0.0, 15.88], [2.71, 3.85, 15.88], [3.15, 5.78, 15.97], [5.37, 1.93, 16.12], [1.15, 4.18, 17.04], [1.15, 7.38, 17.04], [3.86, 3.52, 17.47], [3.86, 0.33, 17.47], [2.66, 5.78, 18.39], [0.43, 1.93, 18.54], [0.0, 0.0, 18.63], [0.0, 3.85, 18.63], [4.99, 5.78, 18.73], [2.77, 1.93, 18.88], [1.57, 4.18, 19.79], [1.57, 7.38, 19.79], [4.27, 3.53, 20.27], [4.27, 0.32, 20.25], [0.05, 5.77, 21.12], [2.28, 1.92, 21.29], [2.69, 0.01, 21.4], [2.71, 3.84, 21.43], [3.14, 5.77, 21.57], [5.34, 1.91, 21.69], [1.1, 4.12, 22.43], [1.12, 7.43, 22.43], [3.8, 3.48, 23.17], [3.79, 0.32, 23.12], [2.68, 5.77, 24.04], [0.31, 1.89, 24.12], [0.04, 15.34, 24.09], [0.08, 3.91, 24.01], [5.02, 5.79, 24.05], [2.65, 1.81, 24.68], [1.6, 3.95, 25.13], [1.59, 7.6, 25.16], [3.69, 11.48, 6.57], [3.69, 7.79, 6.57], [2.81, 13.49, 7.36], [0.37, 9.64, 7.4], [5.27, 7.78, 7.62], [5.27, 11.49, 7.62], [5.29, 13.49, 7.53], [2.75, 9.64, 7.67], [1.51, 11.79, 8.69], [1.51, 15.19, 8.69], [4.27, 11.32, 9.25], [4.27, 7.94, 9.25], [0.09, 13.49, 10.09], [2.35, 9.64, 10.27], [2.69, 7.73, 10.34], [2.69, 11.54, 10.34], [3.03, 13.49, 10.33], [5.38, 9.64, 10.57], [1.16, 11.85, 11.54], [1.16, 15.12, 11.54], [3.86, 11.23, 11.97], [3.86, 8.04, 11.97], [2.66, 13.49, 12.89], [0.43, 9.64, 13.03], [0.0, 7.71, 13.13], [0.0, 11.56, 13.13], [4.99, 13.49, 13.22], [2.77, 9.64, 13.37], [1.57, 11.89, 14.29], [1.57, 15.09, 14.29], [4.28, 11.23, 14.72], [4.28, 8.04, 14.72], [0.06, 13.49, 15.64], [2.28, 9.64, 15.79], [2.71, 7.71, 15.88], [2.71, 11.56, 15.88], [3.15, 13.49, 15.97], [5.37, 9.64, 16.12], [1.15, 11.89, 17.04], [1.15, 15.09, 17.04], [3.86, 11.23, 17.47], [3.86, 8.04, 17.47], [2.66, 13.49, 18.39], [0.43, 9.64, 18.54], [0.0, 7.71, 18.63], [0.0, 11.56, 18.63], [4.99, 13.49, 18.73], [2.77, 9.64, 18.88], [1.57, 11.89, 19.79], [1.57, 15.09, 19.79], [4.27, 11.25, 20.24], [4.27, 8.03, 20.26], [0.04, 13.5, 21.08], [2.3, 9.64, 21.29], [2.72, 7.71, 21.42], [2.71, 11.56, 21.39], [3.14, 13.49, 21.48], [5.36, 9.65, 21.65], [1.11, 11.89, 22.45], [1.07, 15.1, 22.46], [3.82, 11.24, 23.1], [3.82, 8.07, 23.16], [2.65, 13.48, 23.88], [0.36, 9.67, 24.02], [0.1, 7.65, 23.99], [0.09, 11.63, 24.06], [4.93, 13.47, 24.26], [2.65, 9.73, 24.58], [1.59, 11.83, 25.18], [1.59, 15.16, 25.13], [3.35, 11.25, 44.26], [1.49, 12.97, 44.56], [0.14, 11.86, 43.27], [2.49, 9.17, 43.1], [0.97, 10.25, 42.0], [4.56, 8.48, 41.66], [1.83, 11.04, 39.77], [3.69, 12.82, 39.43], [5.24, 11.82, 38.31], [2.79, 9.25, 38.18], [4.32, 10.26, 37.05], [0.76, 8.49, 36.73], [3.47, 11.06, 34.8], [1.61, 12.82, 34.47], [0.07, 11.82, 33.34], [2.53, 9.25, 33.22], [0.98, 10.25, 32.09], [4.54, 8.48, 31.75], [1.85, 11.13, 29.83], [3.73, 12.88, 29.43], [5.26, 11.83, 28.32], [2.82, 9.31, 28.25], [4.35, 10.26, 27.04], [0.75, 8.38, 27.1], [3.35, 0.97, 44.26], [1.49, 2.69, 44.56], [0.14, 1.59, 43.27], [2.49, 14.31, 43.1], [0.97, 15.39, 42.0], [4.56, 13.62, 41.66], [1.83, 0.76, 39.77], [3.69, 2.54, 39.43], [5.24, 1.54, 38.31], [2.79, 14.39, 38.18], [4.32, 15.4, 37.05], [0.76, 13.63, 36.73], [3.47, 0.78, 34.8], [1.61, 2.55, 34.47], [0.07, 1.54, 33.34], [2.53, 14.39, 33.22], [0.98, 15.39, 32.09], [4.54, 13.62, 31.75], [1.81, 0.71, 29.79], [3.69, 2.48, 29.54], [5.21, 1.5, 28.33], [2.78, 14.41, 28.14], [4.2, 0.13, 26.94], [0.74, 13.64, 26.73], [3.35, 6.11, 44.26], [1.49, 7.83, 44.56], [0.14, 6.73, 43.27], [2.49, 4.03, 43.1], [0.97, 5.11, 42.0], [4.56, 3.35, 41.66], [1.83, 5.9, 39.77], [3.69, 7.68, 39.43], [5.24, 6.68, 38.31], [2.79, 4.11, 38.18], [4.32, 5.12, 37.05], [0.76, 3.35, 36.73], [3.47, 5.92, 34.8], [1.61, 7.68, 34.47], [0.07, 6.68, 33.34], [2.53, 4.11, 33.22], [0.98, 5.11, 32.09], [4.54, 3.34, 31.75], [1.81, 5.94, 29.88], [3.64, 7.7, 29.52], [5.12, 6.55, 28.45], [2.75, 4.09, 28.38], [4.05, 5.19, 27.06], [0.62, 3.57, 27.12]], "largest_force_eV_per_A": 0.018}, "run_times": ["structure search with the learned potential PET-MAD and D3 (212 atoms): 615 s on 16 vCPUs (AMD EPYC).", "r²SCAN+rVV10 potentials and edges of a bulk crystal in our DFT code, 2 runs (12 to 20 atoms): 6 to 7 s each on 16 vCPUs (AMD EPYC).", "HSE06 band edges of a bulk crystal in our DFT code (20 atoms): 39 s on 60 vCPUs (Intel Xeon).", "HSE06 band edges of a bulk crystal in our DFT code (12 atoms): 13 s on 16 vCPUs (AMD EPYC).", "r²SCAN+rVV10 relaxation of a slab in our DFT code, 5 runs (72 to 212 atoms): 75 to 2,599 s each on 16 vCPUs (AMD EPYC).", "r²SCAN+rVV10 single point of a slab in our DFT code, 5 runs (72 to 212 atoms): 43 to 425 s each on 16 vCPUs (AMD EPYC, Intel Xeon)."]}